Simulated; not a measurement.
{"formula": "Ba6Sc2Ti4O17", "space_group": "P6_3/mmc", "property": "phonon spectrum", "method": {"name": "harmonic phonons by finite displacements in r²SCAN", "program": "Our DFT code for the forces and phonopy 4.13 for the dynamical matrices, with our own scripts for the force constants, their interpolation and the sums", "known_error": "In our tests of r²SCAN, 11 of 136 crystals with a measured structure had an imaginary mode, and in 7 crystals whose lowest mode was at 20i to 73i cm⁻¹, VASP's lay within 9 cm⁻¹ of it. Those tests had phonopy's usual interpolation, and not this one, which hasn't been tested against measurement. It's least sure for the softest sound waves, which it can make too stiff or too soft, above all in layers, chains or molecules."}, "notes": ["The force constants are from frozen waves at 4 distinct wavevectors, on a superlattice that is at least 11 Å across.", "The LO–TO splitting is from Born charges and ε∞ found by perturbation theory in our DFT code with r²SCAN.", "The zone's boundary is listed only where a wave doubles the cell.", "A negative frequency is an imaginary one.", "The remaining notes are on the crystal's structure and ground state.", "In a wide-gap oxide of Ti, V, Nb, Ta, Mo or W, the gap in r²SCAN is typically 0 to 15% below the measured edge of absorption, by our tests."], "caution": "Some of these results are doubtful; see the notes after them.", "values": {"has_imaginary_modes": true, "most_imaginary_frequency_cm-1": -72, "most_imaginary_at": "Γ", "highest_frequency_cm-1": 896, "optical_frequencies_at_gamma_cm-1": [-72, -72, -71, -71, 30, 30, 40, 40, 56, 56, 63, 73, 73, 79, 79, 81, 85, 85, 86, 88, 88, 97, 97, 98, 98, 101, 102, 105, 105, 107, 107, 111, 111, 111, 111, 112, 112, 117, 117, 117, 124, 124, 126, 126, 127, 128, 128, 135, 136, 141, 141, 143, 143, 150, 150, 151, 151, 155, 162, 162, 162, 171, 171, 176, 176, 179, 184, 184, 190, 190, 190, 190, 201, 202, 208, 208, 218, 218, 220, 220, 224, 277, 277, 277, 278, 278, 289, 289, 290, 290, 292, 296, 296, 298, 298, 313, 315, 315, 316, 316, 316, 327, 327, 333, 333, 335, 335, 339, 339, 347, 350, 350, 350, 350, 359, 359, 359, 359, 364, 379, 393, 404, 410, 410, 410, 410, 418, 418, 418, 418, 428, 435, 444, 446, 446, 446, 446, 473, 474, 481, 481, 481, 481, 484, 484, 484, 484, 534, 588, 588, 623, 672, 672, 672, 672, 674, 674, 674, 674, 690, 733, 750, 750, 799, 799, 812, 816, 822, 822, 861, 896], "frequencies_at_zone_boundary_cm-1": {"A": [-71, -71, -71, -71, 17, 17, 17, 17, 39, 39, 49, 49, 49, 49, 76, 76, 76, 76, 85, 85, 87, 87, 87, 87, 98, 98, 98, 98, 102, 102, 106, 106, 110, 110, 111, 111, 112, 112, 112, 112, 120, 120, 120, 120, 123, 123, 127, 127, 127, 127, 136, 136, 142, 142, 142, 142, 151, 151, 151, 151, 161, 161, 162, 162, 174, 174, 174, 174, 184, 184, 190, 190, 190, 190, 195, 195, 208, 208, 219, 219, 219, 219, 226, 226, 277, 277, 277, 277, 283, 283, 289, 289, 289, 289, 297, 297, 297, 297, 316, 316, 316, 316, 323, 323, 329, 329, 329, 329, 338, 338, 338, 338, 350, 350, 350, 350, 359, 359, 359, 359, 369, 369, 396, 396, 410, 410, 410, 410, 418, 418, 418, 418, 432, 432, 444, 444, 446, 446, 446, 446, 473, 473, 481, 481, 481, 481, 484, 484, 484, 484, 588, 588, 623, 623, 672, 672, 672, 672, 674, 674, 674, 674, 733, 733, 750, 750, 799, 799, 816, 816, 822, 822, 896, 896], "M": [17, 17, 25, 27, 27, 30, 71, 72, 77, 77, 82, 82, 82, 83, 83, 83, 88, 88, 89, 89, 90, 90, 94, 95, 95, 95, 97, 99, 100, 100, 100, 102, 104, 110, 111, 112, 115, 117, 121, 125, 126, 130, 132, 135, 137, 138, 139, 139, 153, 159, 167, 168, 169, 174, 175, 178, 180, 181, 182, 184, 184, 185, 185, 192, 201, 203, 208, 211, 214, 214, 215, 217, 217, 221, 228, 232, 237, 241, 250, 252, 253, 254, 256, 258, 259, 260, 267, 267, 268, 269, 272, 274, 275, 278, 279, 281, 282, 285, 294, 296, 297, 297, 309, 310, 320, 320, 320, 322, 324, 325, 326, 327, 328, 334, 337, 343, 351, 352, 357, 361, 364, 370, 371, 374, 382, 384, 396, 400, 412, 421, 421, 425, 426, 426, 434, 434, 461, 465, 467, 468, 469, 470, 480, 480, 483, 483, 510, 511, 535, 535, 582, 582, 603, 605, 672, 674, 675, 675, 675, 675, 708, 710, 737, 738, 740, 741, 802, 806, 807, 810, 816, 817, 829, 830], "L": [17, 17, 26, 26, 28, 28, 72, 72, 77, 77, 82, 82, 83, 83, 83, 83, 88, 88, 89, 89, 90, 90, 95, 95, 95, 95, 97, 97, 99, 99, 101, 101, 107, 107, 114, 114, 115, 115, 123, 123, 128, 128, 135, 135, 135, 135, 139, 139, 155, 155, 168, 168, 171, 171, 178, 178, 180, 180, 182, 182, 185, 185, 189, 189, 201, 201, 211, 211, 214, 214, 216, 216, 218, 218, 230, 230, 239, 239, 251, 251, 254, 254, 255, 255, 260, 260, 267, 267, 269, 269, 274, 274, 278, 278, 278, 278, 282, 282, 296, 296, 297, 297, 309, 309, 320, 320, 322, 322, 323, 323, 328, 328, 332, 332, 338, 338, 352, 352, 358, 358, 370, 370, 374, 374, 380, 380, 400, 400, 418, 418, 421, 421, 426, 426, 434, 434, 463, 463, 467, 467, 470, 470, 480, 480, 483, 483, 511, 511, 535, 535, 582, 582, 604, 604, 673, 673, 675, 675, 675, 675, 709, 709, 738, 738, 741, 741, 804, 804, 809, 809, 816, 816, 830, 830]}, "dispersion_cm-1": {"(ζ, 0, 0)": {"ζ = 0": [-72, -72, -71, -67, 0, 0, 0, 30, 30, 40, 40, 56, 56, 63, 73, 79, 79, 79, 81, 85, 85, 86, 88, 88, "…", 816, 822, 822, 861, 896], "ζ = 1/4*": [-56, -56, 41, 43, 45, 49, 53, 55, 60, 64, 71, 72, 73, 76, 78, "…", 814, 818, 820, 844, 850], "ζ = 1/2": [17, 17, 25, 27, 27, 30, 71, 72, 77, 77, 82, 82, 82, 83, 83, "…", 810, 816, 817, 829, 830]}, "(ζ, ζ, 0)": {"ζ = 0": [-72, -72, -71, -67, 0, 0, 0, 30, 30, 40, 40, 56, 56, 63, 73, 79, 79, 79, 81, 85, 85, 86, 88, 88, "…", 816, 822, 822, 861, 896], "ζ = 1/3*": [7, 7, 8, 8, 9, 11, 61, 62, 75, 75, 76, 76, 84, 84, 87, 88, 88, 90, 91, 91, 94, "…", 799, 804, 807, 820, 820, 820, 820], "ζ = 1/2": [17, 17, 25, 27, 27, 30, 71, 72, 77, 77, 82, 82, 82, 83, 83, "…", 810, 816, 817, 829, 830]}, "(0, 0, ζ)": {"ζ = 0": [-72, -72, -71, -71, 0, 0, 0, 30, 30, 40, 40, 56, 56, 63, 73, 73, 79, 79, 81, 85, 85, 87, 88, 88, 97, 97, 98, 98, "…", 816, 816, 822, 822, 896, 896], "ζ = 1/4*": [-72, -72, -71, -71, 9, 9, 20, 25, 25, 44, 44, 54, 54, 55, 74, 74, 78, 78, 83, 86, 86, 86, 87, 87, 97, 97, "…", 816, 816, 822, 822, 896, 896], "ζ = 1/2": [-71, -71, -71, -71, 17, 17, 17, 17, 39, 39, 49, 49, 49, 49, 76, 76, 76, 76, 85, 85, 87, 87, 87, 87, 98, 98, 98, 98, 102, 102, 106, 106, 110, 110, 111, 111, 111, 111, 111, 111, 120, 120, 120, 120, 123, 123, "…", 750, 750, 799, 799, 816, 816, 822, 822, 896, 896]}}, "density_of_states": {"bin_width_cm-1": 50, "percent_of_modes": [2, 12, 12, 11, 8, 9, 10, 6, 5, 6, 1, 2, 0, 4, 2, 1, 4, 0], "percent_imaginary": 1.2}, "mean_frequency_cm-1": null, "zero_point_energy_meV_per_atom": null, "vibrational_entropy_J_per_K_mol_atoms": null, "isochoric_heat_capacity_J_per_K_mol_atoms": null}, "structure": {"cell": {"a": 5.827, "c": 29.142}, "sites": [["Ba", "2a", 0, 0, 0], ["Ba", "2b", 0, 0, 0.25], ["Ba", "4f", "1/3", "2/3", 0.09], ["Ba", "4f", "1/3", "2/3", 0.681], ["Sc", "4e", 0, 0, 0.1281], ["Ti", "4f", "1/3", "2/3", 0.2033], ["Ti", "4f", "1/3", "2/3", 0.5577], ["O", "4f", "1/3", "2/3", 0.0027], ["O", "6h", 0.4823, 0.9646, 0.25], ["O", "12k", 0.165, 0.33, 0.5811], ["O", "12k", 0.171, 0.342, 0.1682]], "relaxed_in": "r²SCAN", "starting_structure": "a guess, made by putting other elements into another crystal's structure, and relaxing or resizing it with learned potentials"}, "ground_state": {"method": "r²SCAN", "program": "our DFT code", "energy_above_hull_meV_per_atom": 0, "magnetic_order": "none"}, "notes_on_the_results": {"notes": ["For the interpolation, each force constant, apart from the dipoles' part, which is summed by Ewald's method, is shared among its pair's periodic images, with weights that fall as the seventh power of their distance, and the shares are then adjusted to meet Born and Huang's conditions of rotational invariance and zero stress. That leaves the modes at the superlattice's own wavevectors as they were calculated.", "There are imaginary modes at 2 of the 4 wavevectors that were calculated. The lowest calculated mode is 72i cm⁻¹ at Γ. It has 63% of its kinetic energy on O and 37% on Ba, and moves the atoms mostly perpendicular to c. O moves furthest. So the crystal would distort at 0 K, unless zero-point motion prevents it. Heat can make such a structure stable, which harmonic phonons can't show.", "The optical frequencies at Γ are without the shift of the longitudinal modes, which takes none above the highest.", "The sums over the modes don't count as values, since they need every mode to be real. With every imaginary mode, which is 1.2% of all, taken as a real one of the same size, the sums over the zone give a mean frequency of 306 cm⁻¹, a zero-point energy of 56.9 meV per atom, and at 298 K an entropy of 24.6 and a heat capacity of 20.2 J/(K·mol of atoms). The lowest gap in the spectrum runs from 623 to 665 cm⁻¹.", "The dispersion's lines are in the reciprocal axes of the conventional cell, and run from Γ up to the wave that doubles the primitive cell. A point with * is interpolated, which is least sure for the lowest branches, and can make a real mode imaginary, or an imaginary one real. At ζ = 0 the longitudinal modes have their shift for that direction. Only the lowest and the highest modes are listed, and … stands for the rest."]}, "run_times": {"this_property": ["Our DFT code, r²SCAN single point, 94 runs: from 22 s (58 atoms, 72 k-points) to 9.2 min (116 atoms, 36 k-points) on 16 vCPUs, summing to 4.4 h.", "Our DFT code, r²SCAN DFPT permittivity and Born charges with their ground state (58 atoms, 16 k-points, further k-points of its own for the field's response): 2.1 min on 16 vCPUs (Intel Xeon).", "phonopy, phonon spectrum and thermal properties from given force constants (58 atoms): 12 s on 4 vCPUs (AMD EPYC).", "phonopy, phonon spectrum and thermal properties from given force constants (58 atoms): 4.5 min on 1 vCPU (Intel Xeon).", "phonopy, phonon density of states from given force constants (58 atoms): 28 s on 1 vCPU (Intel Xeon).", "phonopy, phonon dispersion from given force constants (58 atoms): 6 s on 1 vCPU (Intel Xeon).", "Together these used 71 vCPU-hours."]}}